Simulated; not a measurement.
{"material": "P-3m1 SrMg₂Bi₂(0001) on C2/c Bi₂Se₃O₁₀(100)", "family": "junctions of semiconductors and insulators", "design": {"substrate": "Bi2Se3O10", "film": "SrMg2Bi2", "fit": 1}, "method": "One abrupt interface between two stoichiometric slabs in vacuum, at 0 K, with the film strained to the substrate. Indices are on the axes of each space group's standard setting. Each crystal was relaxed beforehand in r²SCAN+rVV10 in VASP. The learned potential PET-MAD ranked its faces and endings, and with D3 chose the arrangement, and but for magnetic metals and some other magnets set the film's thinning and inner displacements and each slab's far face, which DFT holds as they are. r²SCAN+rVV10 in our DFT code (PAW, 480 eV, dipole correction) relaxed up to 6 Å on each side of the interface, and the same atoms of each slab alone, for up to three pairs of endings. The values are those of the pair with the highest work of separation less the cost of its two cuts, which is the potential's less what the bare slabs gain in DFT. Band edges are those of the unstrained bulk crystals in HSE06, plus any spin–orbit shift, lined up by the atoms' potentials in each slab's middle, and followed to the interface along any field there. The spin–orbit shifts of Bi₂Se₃O₁₀ and SrMg₂Bi₂ are HSE06's own, on that build. They're how far the whole zone's edges move, against the mean potential, when the coupling is turned on.", "check_against_measurements": {"summary": "The valence offsets were compared with published measurements on 103 pairs, whatever face was measured, and the conduction offsets on 40, many of them derived from measured gaps. They were 0.91 and 0.93 eV off (root mean square). Half of the valence offsets were within 0.38 eV, but 19 missed by over 1 eV, and the worst by 3.9 eV. Sorted afterwards, those with a face that is said to be made neutral by a partly filled plane, or with a warning of a field, did no better than predicting no change, and those with a gap of over 6 eV were about 1.2 eV off. The work and the dipole are unchecked. About a fifth of the library was added after this comparison: most of its magnets, ordered alloys and semimetals, every crystal of over 24 atoms, and those with Pr, Nd or a noble gas.", "properties": {"valence offset": {"bar": "missed, with a mean error in a change of 0.92 eV, against a bar of 0.35 and 1.76 for predicting no change", "least_change_taken_as_resolved": "0.95 eV"}, "conduction offset": {"bar": "missed, with a mean error in a change of 0.70 eV, against a bar of 0.35 and 1.42 for predicting no change", "least_change_taken_as_resolved": "0.95 eV"}}}, "known_limit": "Our DFT code often warns that a k-mesh, which is shifted off Γ, lacks the crystal's symmetry. For 107 bulk crystals with that warning, the HSE06 gaps were within 0.1 eV of VASP's. Its effect on the slabs is untested.", "warnings": ["Only those faces of Bi₂Se₃O₁₀ that have small cells were tried, so it may have one of lower energy.", "Nothing tests how far the two crystals would react in time, or whether this interface could be grown. Other faces, endings or oxygen contents can give very different values."], "caution": "Some of these results are doubtful; see the notes after them.", "substrate": {"formula": "Bi2Se3O10", "space_group": "C2/c", "lattice_lengths_A": [15.754, 7.417, 8.029], "face": "(100)", "cells_in_the_ending": 1, "outer_planes_before_relaxing": "O, SeO at 1.2 Å, O at 1.6 Å, O at 2.7 Å (the cut goes through a plane of Se₂O₄, and leaves it partly filled, with SeO₂)", "on_the_relaxed_bare_face": "each element's outermost atom lies at a depth of 0.0 Å for O, 0.7 Å for Se and 3.1 Å for Bi", "hse06_gap_eV": 4.45, "r2scan_rvv10_gap_without_spin_orbit_coupling_eV": 3.95, "spin_orbit_coupling_included": true, "bare_ionisation_energy_eV": 9.11, "bare_electron_affinity_eV": 4.66}, "film": {"formula": "SrMg2Bi2", "space_group": "P-3m1", "lattice_lengths_A": [4.796, 4.796, 7.939], "face": "(0001)", "cells_in_the_ending": 1, "outer_planes_before_relaxing": "Mg, Bi at 1.0 Å, Sr at 3.0 Å", "on_the_relaxed_bare_face": "each element's outermost atom lies at a depth of 0.0 Å for Mg, 0.6 Å for Bi and 2.8 Å for Sr", "note": "The lattice lengths are the unstrained crystal's, and the bare levels the strained film's.", "hse06_gap_eV": 0.48, "r2scan_rvv10_gap_without_spin_orbit_coupling_eV": 1.14, "spin_orbit_coupling_included": true, "bare_ionisation_energy_eV": 3.38, "bare_electron_affinity_eV": 2.9}, "fit": "6 cells of SrMg₂Bi₂(0001) on 2 of Bi₂Se₃O₁₀(100), with [1-100] along [001], in 119.1 Å² and 270 atoms; the film is strained by +3.1% and −3.4% in the plane and +0.3% along its normal", "values": {"valence_offset_eV": 3.91, "conduction_offset_eV": -0.06, "work_of_separation_J_per_m2": 1.04, "shortest_distance_across_A": 1.87, "interface_dipole_eV": -1.82, "alignment": "between types I and II, as the two conduction edges are nearly level"}, "standard_errors": {}, "definitions": {"valence_offset_eV": "The film's valence edge less the substrate's.", "conduction_offset_eV": "The film's conduction edge less the substrate's.", "work_of_separation_J_per_m2": "The energy to part the interface into two relaxed slabs, with the film still strained.", "shortest_distance_across_A": "The shortest distance between an atom of the substrate and one of the film.", "interface_dipole_eV": "How far joining raises the film's levels against the substrate's, from where a common vacuum level puts them."}, "search": ["the learned potential PET-MAD, with D3's dispersion, relaxed 32 placings, and has a work of separation of 0.95 J/m² for this one", "Bi₂Se₃O₁₀ ends, before relaxing and in one cell of its face, in O, SeO at 1.2 Å, O at 1.6 Å, O at 2.7 Å (the cut goes through a plane of Se₂O₄, and leaves it partly filled, with SeO₂)", "SrMg₂Bi₂ ends, before relaxing and in one cell of its face, in Mg, Bi at 1.0 Å, Sr at 3.0 Å"], "other_endings": [], "bonding": "shortest distance across 1.87 Å (Mg–O, the film's atom first); contacts within 1.17 times their covalent radii and 0.7 Å of both atoms' shortest: Mg–O 5.0 per nm² at 1.87–2.07 Å, Bi–Se 0.8 per nm² at 3.01 Å", "structure": {"cell_A": [[0.0, 8.029, 0.0], [-14.834, 0.0, 0.0], [0.0, 0.0, 60.48]], "symbols": "O O Se O O Se Se O O Bi Bi O O O O O O O O Bi Bi O O Se Se O O O O Se Se O O O O Se Se O O Bi Bi O O O O O O O O Bi Bi O O Se Se O O O O Se Se O O O O Se Se O O Bi Bi O O O O O O O O Bi Bi O O Se Se O O Se O O O O Se O O Se Se O O Bi Bi O O O O O O O O Bi Bi O O Se Se O O O O Se Se O O O O Se Se O O Bi Bi O O O O O O O O Bi Bi O O Se Se O O O O Se Se O O O O Se Se O O Bi Bi O O O O O O O O Bi Bi O O Se Se O O Se O O Mg Bi Sr Bi Mg Mg Bi Sr Bi Mg Mg Bi Sr Bi Mg Mg Bi Sr Bi Mg Mg Bi Sr Bi Mg Mg Bi Sr Bi Mg Mg Bi Sr Bi Mg Mg Bi Sr Bi Mg Mg Bi Sr Bi Mg Mg Bi Sr Bi Mg Mg Bi Sr Bi Mg Mg Bi Sr Bi Mg Mg Bi Sr Bi Mg Mg Bi Sr Bi Mg Mg Bi Sr Bi Mg Mg Bi Sr Bi Mg Mg Bi Sr Bi Mg Mg Bi Sr Bi Mg", "substrate_atoms": 180, "positions_from_the_learned_potential_A": [[-4.69, 4.58, 7.1], [-2.59, 6.29, 7.62], [-3.37, 4.92, 7.96], [-2.36, 3.59, 8.17], [-3.83, 4.99, 9.64], [-7.0, 3.93, 9.51], [-0.8, 7.86, 9.55], [-6.63, 5.57, 9.77], [-1.36, 1.4, 9.39], [-4.88, 6.81, 10.45], [-2.77, 2.9, 10.35], [-5.85, 3.02, 10.39], [-1.97, 7.11, 10.56], [-6.94, 0.03, 10.76], [-0.86, 3.88, 10.73], [-4.54, 0.78, 12.02], [-2.9, 4.75, 12.2], [-5.36, 5.74, 12.24], [-2.02, 1.63, 12.27], [-6.46, 1.98, 12.34], [-1.13, 6.1, 12.41], [-4.71, 3.25, 13.02], [-2.83, 7.27, 13.21], [-4.26, 4.85, 13.26], [-3.21, 0.91, 13.21], [-7.33, 3.87, 13.68], [-0.09, 7.89, 13.68], [-5.69, 1.31, 14.79], [-1.73, 5.33, 14.79], [-6.58, 7.97, 15.05], [-0.84, 3.96, 15.05], [-1.73, 2.59, 15.31], [-5.69, 6.6, 15.31], [-0.09, 0.03, 16.42], [-7.33, 4.04, 16.42], [-3.15, 6.97, 16.84], [-4.26, 2.96, 16.84], [-2.77, 0.6, 16.9], [-4.65, 4.62, 16.9], [-1.08, 1.84, 17.7], [-6.34, 5.86, 17.7], [-1.96, 6.21, 17.8], [-5.46, 2.2, 17.8], [-2.98, 3.03, 18.05], [-4.43, 7.05, 18.05], [-0.73, 3.91, 19.31], [-6.69, 7.92, 19.31], [-1.75, 0.73, 19.57], [-5.66, 4.74, 19.57], [-2.63, 5.1, 19.66], [-4.79, 1.08, 19.66], [-0.94, 6.34, 20.47], [-6.48, 2.32, 20.47], [-0.55, 8.0, 20.53], [-6.86, 3.98, 20.53], [-3.62, 6.91, 20.95], [-3.8, 2.9, 20.95], [-1.98, 4.35, 22.06], [-5.43, 0.34, 22.06], [-2.87, 2.98, 22.32], [-4.54, 7.0, 22.32], [-5.43, 5.63, 22.58], [-1.98, 1.61, 22.58], [-3.8, 3.07, 23.69], [-3.62, 7.08, 23.69], [-6.83, 2.06, 24.04], [-0.48, 6.04, 24.08], [-6.49, 3.7, 24.3], [-0.89, 7.67, 24.2], [-4.72, 4.96, 24.88], [-2.63, 0.85, 24.88], [-5.68, 1.22, 25.04], [-1.68, 5.2, 25.0], [-6.69, 6.13, 25.29], [-0.76, 2.14, 25.21], [-4.49, 6.86, 26.65], [-2.86, 2.86, 26.6], [-5.29, 3.84, 26.87], [-1.99, 7.7, 26.78], [-6.33, 0.2, 26.81], [-1.01, 4.02, 26.71], [-4.69, 1.38, 27.74], [-2.58, 5.33, 27.78], [-4.17, 3.0, 27.8], [-3.12, 6.94, 27.78], [-7.56, 2.17, 27.89], [-0.22, 3.02, 30.05], [-0.27, 1.48, 29.48], [-1.66, 0.68, 29.86], [-6.2, 3.12, 29.98], [-12.1, 4.58, 7.1], [-10.01, 6.29, 7.62], [-10.79, 4.92, 7.96], [-9.78, 3.59, 8.17], [-11.25, 4.99, 9.64], [-14.41, 3.93, 9.51], [-8.22, 7.86, 9.55], [-14.04, 5.57, 9.77], [-8.78, 1.4, 9.39], [-12.3, 6.81, 10.45], [-10.19, 2.9, 10.35], [-13.27, 3.02, 10.39], [-9.39, 7.11, 10.56], [-14.35, 0.03, 10.76], [-8.28, 3.88, 10.73], [-11.96, 0.78, 12.02], [-10.32, 4.75, 12.2], [-12.78, 5.74, 12.24], [-9.44, 1.63, 12.27], [-13.88, 1.98, 12.34], [-8.54, 6.1, 12.41], [-12.13, 3.25, 13.02], [-10.24, 7.27, 13.21], [-11.68, 4.85, 13.26], [-10.63, 0.91, 13.21], [-14.75, 3.87, 13.68], [-7.5, 7.89, 13.68], [-13.11, 1.31, 14.79], [-9.14, 5.33, 14.79], [-14.0, 7.97, 15.05], [-8.25, 3.96, 15.05], [-9.14, 2.59, 15.31], [-13.11, 6.6, 15.31], [-7.5, 0.03, 16.42], [-14.75, 4.04, 16.42], [-10.57, 6.97, 16.84], [-11.68, 2.96, 16.84], [-10.19, 0.6, 16.9], [-12.06, 4.62, 16.9], [-8.5, 1.84, 17.7], [-13.75, 5.86, 17.7], [-9.37, 6.21, 17.8], [-12.88, 2.2, 17.8], [-10.4, 3.03, 18.05], [-11.85, 7.05, 18.05], [-8.14, 3.91, 19.31], [-14.11, 7.92, 19.31], [-9.17, 0.73, 19.57], [-13.08, 4.74, 19.57], [-10.05, 5.1, 19.66], [-12.2, 1.08, 19.66], [-8.35, 6.34, 20.47], [-13.9, 2.32, 20.47], [-7.97, 8.0, 20.53], [-14.28, 3.98, 20.53], [-11.04, 6.91, 20.95], [-11.21, 2.9, 20.95], [-9.4, 4.35, 22.06], [-12.85, 0.34, 22.06], [-10.29, 2.98, 22.32], [-11.96, 7.0, 22.32], [-12.85, 5.63, 22.58], [-9.4, 1.61, 22.58], [-11.21, 3.07, 23.69], [-11.04, 7.08, 23.69], [-14.27, 2.05, 24.05], [-7.92, 6.07, 23.99], [-13.88, 3.67, 24.27], [-8.31, 7.71, 24.08], [-12.1, 4.92, 24.87], [-10.02, 0.86, 24.85], [-13.11, 1.21, 25.03], [-9.16, 5.28, 24.9], [-14.05, 6.09, 25.33], [-8.14, 2.09, 25.22], [-11.64, 6.89, 26.63], [-10.28, 3.06, 26.51], [-12.74, 3.87, 26.88], [-9.18, 7.84, 26.78], [-13.56, 0.08, 26.8], [-8.35, 4.14, 26.62], [-11.95, 1.41, 27.62], [-9.73, 5.48, 27.86], [-11.54, 3.05, 27.75], [-10.31, 7.06, 27.79], [-0.23, 1.72, 27.83], [-8.97, 3.07, 29.92], [-7.56, 2.27, 29.56], [-7.53, 0.68, 29.99], [-13.77, 0.54, 29.81], [-7.61, 2.7, 53.38], [-5.13, 3.98, 52.8], [-5.13, 1.31, 50.66], [-7.6, 2.62, 48.62], [-5.13, 3.92, 47.66], [-7.6, 2.66, 45.67], [-5.13, 3.96, 44.71], [-5.13, 1.28, 42.69], [-7.6, 2.62, 40.66], [-5.13, 3.92, 39.7], [-7.6, 2.66, 37.71], [-5.13, 3.96, 36.75], [-5.06, 1.12, 34.69], [-7.61, 2.49, 33.28], [-5.39, 3.71, 31.81], [-12.55, 2.7, 53.38], [-10.08, 3.98, 52.8], [-10.07, 1.31, 50.66], [-12.55, 2.62, 48.62], [-10.08, 3.92, 47.66], [-12.55, 2.66, 45.67], [-10.08, 3.96, 44.71], [-10.08, 1.28, 42.69], [-12.55, 2.62, 40.66], [-10.08, 3.92, 39.7], [-12.55, 2.66, 37.71], [-10.08, 3.96, 36.75], [-10.17, 1.13, 34.68], [-12.45, 2.59, 32.77], [-9.8, 3.71, 31.75], [-10.08, 6.72, 53.38], [-7.6, 8.0, 52.8], [-7.6, 5.33, 50.66], [-10.08, 6.64, 48.62], [-7.6, 7.93, 47.66], [-10.08, 6.68, 45.67], [-7.6, 7.97, 44.71], [-7.6, 5.3, 42.69], [-10.08, 6.64, 40.66], [-7.6, 7.93, 39.7], [-10.08, 6.68, 37.71], [-7.6, 7.97, 36.75], [-7.6, 5.41, 34.58], [-10.15, 6.55, 32.44], [-7.6, 7.94, 31.87], [-2.66, 2.7, 53.38], [-0.19, 3.98, 52.8], [-0.18, 1.31, 50.66], [-2.66, 2.62, 48.62], [-0.19, 3.92, 47.66], [-2.66, 2.66, 45.67], [-0.19, 3.96, 44.71], [-0.19, 1.28, 42.69], [-2.66, 2.62, 40.66], [-0.19, 3.92, 39.7], [-2.66, 2.66, 37.71], [-0.19, 3.96, 36.75], [-0.17, 1.26, 34.67], [-2.75, 2.6, 32.86], [-0.19, 3.77, 31.93], [-0.19, 6.72, 53.38], [-12.55, 8.0, 52.8], [-12.54, 5.33, 50.66], [-0.19, 6.64, 48.62], [-12.55, 7.93, 47.66], [-0.19, 6.68, 45.67], [-12.55, 7.97, 44.71], [-12.55, 5.3, 42.69], [-0.19, 6.64, 40.66], [-12.55, 7.93, 39.7], [-0.19, 6.68, 37.71], [-12.55, 7.97, 36.75], [-12.49, 5.3, 34.61], [-0.2, 6.53, 32.79], [-12.8, 8.01, 31.64], [-5.13, 6.72, 53.38], [-2.66, 8.0, 52.8], [-2.65, 5.33, 50.66], [-5.13, 6.64, 48.62], [-2.66, 7.93, 47.66], [-5.13, 6.68, 45.67], [-2.66, 7.97, 44.71], [-2.66, 5.3, 42.69], [-5.13, 6.64, 40.66], [-2.66, 7.93, 39.7], [-5.13, 6.68, 37.71], [-2.66, 7.97, 36.75], [-2.73, 5.32, 34.63], [-5.05, 6.55, 32.41], [-2.47, 0.01, 31.69]], "relaxed_positions_A": [[-4.69, 4.58, 7.1], [-2.59, 6.29, 7.62], [-3.37, 4.92, 7.96], [-2.36, 3.59, 8.17], [-3.83, 4.99, 9.64], [-7.0, 3.93, 9.51], [-0.8, 7.86, 9.55], [-6.63, 5.57, 9.77], [-1.36, 1.4, 9.39], [-4.88, 6.81, 10.45], [-2.77, 2.9, 10.35], [-5.85, 3.02, 10.39], [-1.97, 7.11, 10.56], [-6.94, 0.03, 10.76], [-0.86, 3.88, 10.73], [-4.54, 0.78, 12.02], [-2.9, 4.75, 12.2], [-5.36, 5.74, 12.24], [-2.02, 1.63, 12.27], [-6.46, 1.98, 12.34], [-1.13, 6.1, 12.41], [-4.71, 3.25, 13.02], [-2.83, 7.27, 13.21], [-4.26, 4.85, 13.26], [-3.21, 0.91, 13.21], [-7.33, 3.87, 13.68], [-0.09, 7.89, 13.68], [-5.69, 1.31, 14.79], [-1.73, 5.33, 14.79], [-6.58, 7.97, 15.05], [-0.84, 3.96, 15.05], [-1.73, 2.59, 15.31], [-5.69, 6.6, 15.31], [-0.09, 0.03, 16.42], [-7.33, 4.04, 16.42], [-3.15, 6.97, 16.84], [-4.26, 2.96, 16.84], [-2.77, 0.6, 16.9], [-4.65, 4.62, 16.9], [-1.08, 1.84, 17.7], [-6.34, 5.86, 17.7], [-1.96, 6.21, 17.8], [-5.46, 2.2, 17.8], [-2.98, 3.03, 18.05], [-4.43, 7.05, 18.05], [-0.73, 3.91, 19.31], [-6.69, 7.92, 19.31], [-1.75, 0.73, 19.57], [-5.66, 4.74, 19.57], [-2.63, 5.1, 19.66], [-4.79, 1.08, 19.66], [-0.94, 6.34, 20.47], [-6.48, 2.32, 20.47], [-0.55, 8.0, 20.53], [-6.86, 3.98, 20.53], [-3.62, 6.91, 20.95], [-3.8, 2.9, 20.95], [-1.98, 4.35, 22.06], [-5.43, 0.34, 22.06], [-2.87, 2.98, 22.32], [-4.54, 7.0, 22.32], [-5.43, 5.63, 22.58], [-1.98, 1.61, 22.58], [-3.8, 3.07, 23.69], [-3.62, 7.08, 23.69], [-6.73, 1.98, 24.11], [-0.51, 6.09, 24.14], [-6.47, 3.67, 24.17], [-0.94, 7.71, 24.3], [-4.84, 4.93, 25.03], [-2.79, 0.87, 25.02], [-5.54, 1.3, 25.03], [-1.7, 5.24, 25.05], [-6.76, 5.98, 25.41], [-0.89, 2.21, 25.18], [-4.47, 6.71, 26.75], [-2.96, 2.91, 26.63], [-5.43, 3.76, 26.9], [-2.06, 7.73, 26.83], [-6.69, 0.13, 27.3], [-1.1, 4.02, 26.78], [-4.69, 1.35, 27.84], [-2.46, 5.35, 27.94], [-4.29, 2.97, 27.89], [-3.17, 6.91, 27.84], [-7.61, 2.05, 28.03], [-0.27, 3.09, 29.94], [-0.33, 1.54, 29.4], [-1.72, 0.76, 29.78], [-6.11, 3.31, 29.83], [-12.1, 4.58, 7.1], [-10.01, 6.29, 7.62], [-10.79, 4.92, 7.96], [-9.78, 3.59, 8.17], [-11.25, 4.99, 9.64], [-14.41, 3.93, 9.51], [-8.22, 7.86, 9.55], [-14.04, 5.57, 9.77], [-8.78, 1.4, 9.39], [-12.3, 6.81, 10.45], [-10.19, 2.9, 10.35], [-13.27, 3.02, 10.39], [-9.39, 7.11, 10.56], [-14.35, 0.03, 10.76], [-8.28, 3.88, 10.73], [-11.96, 0.78, 12.02], [-10.32, 4.75, 12.2], [-12.78, 5.74, 12.24], [-9.44, 1.63, 12.27], [-13.88, 1.98, 12.34], [-8.54, 6.1, 12.41], [-12.13, 3.25, 13.02], [-10.24, 7.27, 13.21], [-11.68, 4.85, 13.26], [-10.63, 0.91, 13.21], [-14.75, 3.87, 13.68], [-7.5, 7.89, 13.68], [-13.11, 1.31, 14.79], [-9.14, 5.33, 14.79], [-14.0, 7.97, 15.05], [-8.25, 3.96, 15.05], [-9.14, 2.59, 15.31], [-13.11, 6.6, 15.31], [-7.5, 0.03, 16.42], [-14.75, 4.04, 16.42], [-10.57, 6.97, 16.84], [-11.68, 2.96, 16.84], [-10.19, 0.6, 16.9], [-12.06, 4.62, 16.9], [-8.5, 1.84, 17.7], [-13.75, 5.86, 17.7], [-9.37, 6.21, 17.8], [-12.88, 2.2, 17.8], [-10.4, 3.03, 18.05], [-11.85, 7.05, 18.05], [-8.14, 3.91, 19.31], [-14.11, 7.92, 19.31], [-9.17, 0.73, 19.57], [-13.08, 4.74, 19.57], [-10.05, 5.1, 19.66], [-12.2, 1.08, 19.66], [-8.35, 6.34, 20.47], [-13.9, 2.32, 20.47], [-7.97, 8.0, 20.53], [-14.28, 3.98, 20.53], [-11.04, 6.91, 20.95], [-11.21, 2.9, 20.95], [-9.4, 4.35, 22.06], [-12.85, 0.34, 22.06], [-10.29, 2.98, 22.32], [-11.96, 7.0, 22.32], [-12.85, 5.63, 22.58], [-9.4, 1.61, 22.58], [-11.21, 3.07, 23.69], [-11.04, 7.08, 23.69], [-14.37, 2.09, 24.08], [-8.0, 5.93, 24.16], [-13.89, 3.69, 24.29], [-8.33, 7.62, 24.16], [-12.07, 4.91, 24.96], [-9.9, 0.85, 24.96], [-13.23, 1.23, 25.06], [-9.22, 5.19, 25.07], [-14.03, 6.13, 25.33], [-8.09, 2.1, 25.33], [-11.72, 6.85, 26.62], [-10.24, 2.94, 26.64], [-12.69, 3.84, 26.91], [-9.26, 7.75, 26.85], [-13.64, 0.06, 26.8], [-8.26, 3.9, 26.97], [-11.99, 1.34, 27.6], [-9.95, 5.39, 27.94], [-11.54, 2.97, 27.81], [-10.43, 6.98, 27.85], [-0.28, 1.76, 27.76], [-8.83, 3.49, 29.69], [-7.54, 2.35, 29.9], [-7.03, -0.69, 29.1], [-13.84, 0.6, 29.72], [-7.58, 2.84, 53.28], [-5.1, 4.12, 52.7], [-5.1, 1.45, 50.56], [-7.58, 2.76, 48.52], [-5.1, 4.06, 47.56], [-7.58, 2.8, 45.57], [-5.1, 4.1, 44.61], [-5.1, 1.42, 42.58], [-7.58, 2.76, 40.56], [-5.1, 4.06, 39.59], [-7.58, 2.8, 37.61], [-5.1, 4.1, 36.65], [-5.07, 1.31, 34.63], [-7.61, 2.6, 32.9], [-5.26, 3.84, 31.56], [-12.52, 2.84, 53.28], [-10.05, 4.12, 52.7], [-10.04, 1.45, 50.56], [-12.52, 2.76, 48.52], [-10.05, 4.06, 47.56], [-12.52, 2.8, 45.57], [-10.05, 4.1, 44.61], [-10.05, 1.42, 42.58], [-12.52, 2.76, 40.56], [-10.05, 4.06, 39.59], [-12.52, 2.8, 37.61], [-10.05, 4.1, 36.65], [-10.13, 1.33, 34.59], [-12.4, 2.76, 32.52], [-9.81, 3.97, 31.39], [-10.05, 6.86, 53.28], [-7.58, 8.14, 52.7], [-7.57, 5.47, 50.56], [-10.05, 6.78, 48.52], [-7.58, 8.07, 47.56], [-10.05, 6.82, 45.57], [-7.58, 8.11, 44.61], [-7.58, 5.44, 42.58], [-10.05, 6.78, 40.56], [-7.58, 8.07, 39.59], [-10.05, 6.82, 37.61], [-7.58, 8.11, 36.65], [-7.58, 5.52, 34.52], [-10.1, 6.8, 32.16], [-7.4, 7.15, 30.92], [-2.63, 2.84, 53.28], [-0.16, 4.12, 52.7], [-0.15, 1.45, 50.56], [-2.63, 2.76, 48.52], [-0.16, 4.06, 47.56], [-2.63, 2.8, 45.57], [-0.16, 4.1, 44.61], [-0.16, 1.42, 42.58], [-2.63, 2.76, 40.56], [-0.16, 4.06, 39.59], [-2.63, 2.8, 37.61], [-0.16, 4.1, 36.65], [-0.14, 1.38, 34.59], [-2.73, 2.72, 32.71], [-0.2, 3.91, 31.76], [-0.16, 6.86, 53.28], [-12.52, 8.14, 52.7], [-12.52, 5.47, 50.56], [-0.16, 6.78, 48.52], [-12.52, 8.07, 47.56], [-0.16, 6.82, 45.57], [-12.52, 8.11, 44.61], [-12.52, 5.44, 42.58], [-0.16, 6.78, 40.56], [-12.52, 8.07, 39.59], [-0.16, 6.82, 37.61], [-12.52, 8.11, 36.65], [-12.46, 5.43, 34.52], [-0.17, 6.65, 32.61], [-12.8, 8.16, 31.44], [-5.11, 6.86, 53.28], [-2.63, 8.14, 52.7], [-2.63, 5.47, 50.56], [-5.1, 6.78, 48.52], [-2.63, 8.07, 47.56], [-5.1, 6.82, 45.57], [-2.63, 8.11, 44.61], [-2.63, 5.44, 42.58], [-5.1, 6.78, 40.56], [-2.63, 8.07, 39.59], [-5.1, 6.82, 37.61], [-2.63, 8.11, 36.65], [-2.65, 5.41, 34.61], [-4.98, 6.66, 32.41], [-2.49, 0.1, 31.54]], "largest_force_eV_per_A": 0.054}, "notes_on_the_results": {"warnings": ["Bi₂Se₃O₁₀'s bare levels, and so the dipole, are those of its partly filled plane, and may be far from a real surface's. So may the line-up, where the crystals hardly bond.", "The joined cell has next to no gap in r²SCAN, so the offsets depend on how the states there are filled.", "The joined cell has rearranged, moving an atom of O in Bi₂Se₃O₁₀ by 2.6 Å, and another search could end elsewhere.", "The crystals have begun to react or mix, and the values include that. These atoms have lost at least half of their shortest bonds to their own crystal, and are bonded to the other: 1 O of Bi₂Se₃O₁₀ (from Se to Mg).", "Alone, the slab of Bi₂Se₃O₁₀ has rearranged, moving an atom of O by 1.4 Å. Its bare levels are that slab's, and the work is measured against it.", "The comparison with measurements had no search of the whole zone, and took every spin–orbit shift from r²SCAN, so it doesn't test how the edges of Bi₂Se₃O₁₀ and SrMg₂Bi₂ are found here."]}, "run_times": ["structure search with the learned potential PET-MAD and D3 (270 atoms): 1,085 s on 16 vCPUs (AMD EPYC).", "r²SCAN+rVV10 potentials and edges of a bulk crystal in our DFT code, 2 runs (5 to 30 atoms): 5 to 12 s each on 16 vCPUs (AMD EPYC).", "HSE06 band edges of a bulk crystal in our DFT code (30 atoms): 10 s on 60 vCPUs (AMD EPYC).", "HSE06 band edges of a bulk crystal in our DFT code (5 atoms): 10 s on 16 vCPUs (AMD EPYC).", "r²SCAN+rVV10 relaxation of a slab in our DFT code, 3 runs (90 to 270 atoms): 216 to 1,721 s each on 16 vCPUs (Intel Xeon).", "r²SCAN+rVV10 single point of a slab in our DFT code (270 atoms): 548 s on 60 vCPUs (AMD EPYC).", "r²SCAN+rVV10 single point of a slab in our DFT code, 2 runs (90 to 180 atoms): 124 to 422 s each on 16 vCPUs (Intel Xeon).", "HSE06 band edges of Bi₂Se₃O₁₀, at listed points and over the zone, in our DFT code (30 atoms): 31 s on 16 vCPUs (Intel Xeon).", "HSE06 band edges of Bi₂Se₃O₁₀ over the zone, without and with spin–orbit coupling, each started from r²SCAN, in our DFT code (30 atoms): 659 s on 16 vCPUs (Intel Xeon).", "HSE06 band edges of SrMg₂Bi₂, at listed points and over the zone, in our DFT code (5 atoms): 22 s on 16 vCPUs (Intel Xeon).", "HSE06 band edges of SrMg₂Bi₂ over the zone, without and with spin–orbit coupling, each started from r²SCAN, in our DFT code (5 atoms): 219 s on 16 vCPUs (Intel Xeon)."]}